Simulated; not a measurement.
{"formula": "Sc2TaRh9", "space_group": "P4/mmm", "property": "Bader charges", "method": {"name": "r²SCAN, with Bader's analysis of the density", "program": "our DFT code", "known_error": "In our tests on over 100 crystals, our DFT code's and VASP's mean charges of an element differed by 0.01 e in the median, and by about 0.3 e at most, in perchlorates, where our DFT code's match a calculation with all the electrons."}, "notes": ["Sites are numbered by element in the order of the structure's list, and are given only where an element's atoms differ by 0.05 e or more.", "A Bader charge is not an oxidation state: in a salt it's usually smaller, and in an alloy it also counts how the atoms share the space.", "Our own script averages the atoms' charges, and gives any maximum of the density on a bond between two like atoms of a non-metal or metalloid to those atoms.", "Electrons between the atoms, as in an electride, count as an atom's unless the density has a maximum there.", "The values leave out spin–orbit coupling."], "values": {"mean_charges_e": {"Sc": 1.6, "Ta": 1.62, "Rh": -0.54}, "charges_of_unlike_sites_e": {"Rh1": -0.47, "Rh2": -0.54, "Rh3": -0.57, "Rh4": -0.53}, "mean_basin_volumes_Å3": {"Sc": 9.3, "Ta": 11.9, "Rh": 16.2}}, "structure": {"cell": {"a": 3.884, "c": 11.676}, "sites": [["Sc", "2g", 0, 0, 0.3325], ["Ta", "1a", 0, 0, 0], ["Rh", "1c", 0.5, 0.5, 0], ["Rh", "2e", 0, 0.5, 0.5], ["Rh", "2h", 0.5, 0.5, 0.3324], ["Rh", "4i", 0, 0.5, 0.1612]], "relaxed_in": "r²SCAN", "starting_structure": "a guess, made by putting other elements into another crystal's structure, and relaxing or resizing it with learned potentials"}, "ground_state": {"method": "r²SCAN", "program": "our DFT code", "energy_above_hull_meV_per_atom": 12, "magnetic_order": "none"}, "run_times": {"this_property": ["Our DFT code, r²SCAN single point with Bader charges (12 atoms, 486 k-points): 34 s on 4 vCPUs (AMD EPYC)."]}}